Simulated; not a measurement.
{"material": "F-43m AlP(110) on R-3 NaBiO₃(0001)", "family": "junctions of semiconductors and insulators", "design": {"substrate": "NaBiO3", "film": "AlP", "fit": 1}, "method": "One abrupt interface between two stoichiometric slabs in vacuum, at 0 K, with the film strained to the substrate. Indices are on the axes of each space group's standard setting. Each crystal was relaxed beforehand in r²SCAN+rVV10 in VASP. The learned potential PET-MAD ranked its faces and endings, and with D3 chose the arrangement, and but for magnetic metals and some other magnets set the film's thinning and inner displacements and each slab's far face, which DFT holds as they are. r²SCAN+rVV10 in our DFT code (PAW, 480 eV, dipole correction) relaxed up to 6 Å on each side of the interface, and the same atoms of each slab alone, for up to three pairs of endings. The values are those of the pair with the highest work of separation less the cost of its two cuts, which is the potential's less what the bare slabs gain in DFT. Band edges are those of the unstrained bulk crystals in HSE06, plus any spin–orbit shift from r²SCAN in VASP, lined up by the atoms' potentials in each slab's middle, and followed to the interface along any field there.", "check_against_measurements": {"summary": "The valence offsets were compared with published measurements on 103 pairs, whatever face was measured, and the conduction offsets on 40, many of them derived from measured gaps. They were 0.91 and 0.93 eV off (root mean square). Half of the valence offsets were within 0.38 eV, but 19 missed by over 1 eV, and the worst by 3.9 eV. Sorted afterwards, those with a face that is said to be made neutral by a partly filled plane, or with a warning of a field, did no better than predicting no change, and those with a gap of over 6 eV were about 1.2 eV off. The work and the dipole are unchecked. About a fifth of the library was added after this comparison: most of its magnets, ordered alloys and semimetals, every crystal of over 24 atoms, and those with Pr, Nd or a noble gas.", "properties": {"valence offset": {"bar": "missed, with a mean error in a change of 0.92 eV, against a bar of 0.35 and 1.76 for predicting no change", "least_change_taken_as_resolved": "0.95 eV"}, "conduction offset": {"bar": "missed, with a mean error in a change of 0.70 eV, against a bar of 0.35 and 1.42 for predicting no change", "least_change_taken_as_resolved": "0.95 eV"}}}, "known_limit": "Our DFT code often warns that a k-mesh, which is shifted off Γ, lacks the crystal's symmetry. For 107 bulk crystals with that warning, the HSE06 gaps were within 0.1 eV of VASP's. Its effect on the slabs is untested.", "warnings": ["Nothing tests how far the two crystals would react in time, or whether this interface could be grown. Other faces, endings or oxygen contents can give very different values."], "substrate": {"formula": "NaBiO3", "space_group": "R-3", "lattice_lengths_A": [5.579, 5.579, 15.631], "face": "(0001)", "cells_in_the_ending": 1, "outer_planes_before_relaxing": "Na, O₃ at 1.0 Å, Bi at 2.0 Å, Bi at 2.4 Å", "on_the_relaxed_bare_face": "each element's outermost atom lies at a depth of 0.0 Å for Na, 0.7 Å for O and 1.8 Å for Bi", "hse06_gap_eV": 2.64, "r2scan_rvv10_gap_without_spin_orbit_coupling_eV": 1.68, "spin_orbit_coupling_included": true, "bare_ionisation_energy_eV": 6.86, "bare_electron_affinity_eV": 4.23}, "film": {"formula": "AlP", "space_group": "F-43m", "lattice_lengths_A": [5.464, 5.464, 5.464], "face": "(110)", "cells_in_the_ending": 1, "outer_planes_before_relaxing": "AlP, AlP at 1.9 Å", "on_the_relaxed_bare_face": "each element's outermost atom lies at a depth of 0.0 Å for P and 0.6 Å for Al", "note": "The lattice lengths are the unstrained crystal's, and the bare levels the strained film's.", "hse06_gap_eV": 2.27, "r2scan_rvv10_gap_without_spin_orbit_coupling_eV": 1.86, "spin_orbit_coupling_included": false, "bare_ionisation_energy_eV": 6.35, "bare_electron_affinity_eV": 4.08}, "fit": "5 cells of AlP(110) on 4 of NaBiO₃(0001), with [001] along [1-210], in 107.8 Å² and 260 atoms; the film is strained by +2.1% and +0.1% in the plane and −0.7% along its normal", "values": {"valence_offset_eV": 1.03, "conduction_offset_eV": 0.67, "work_of_separation_J_per_m2": 0.21, "shortest_distance_across_A": 2.86, "interface_dipole_eV": 0.52, "alignment": "staggered (type II), with the lower conduction edge in NaBiO₃ and the higher valence edge in AlP"}, "standard_errors": {}, "definitions": {"valence_offset_eV": "The film's valence edge less the substrate's.", "conduction_offset_eV": "The film's conduction edge less the substrate's.", "work_of_separation_J_per_m2": "The energy to part the interface into two relaxed slabs, with the film still strained.", "shortest_distance_across_A": "The shortest distance between an atom of the substrate and one of the film.", "interface_dipole_eV": "How far joining raises the film's levels against the substrate's, from where a common vacuum level puts them."}, "search": ["the learned potential PET-MAD, with D3's dispersion, relaxed 32 placings, and has a work of separation of 0.20 J/m² for this one", "NaBiO₃ ends, before relaxing and in one cell of its face, in Na, O₃ at 1.0 Å, Bi at 2.0 Å, Bi at 2.4 Å", "AlP ends, before relaxing and in one cell of its face, in AlP, AlP at 1.9 Å"], "other_endings": [], "bonding": "shortest distance across 2.86 Å (P–Na, the film's atom first); contacts within 1.17 times their covalent radii and 0.7 Å of both atoms' shortest: P–Na 2.8 per nm² at 2.86–3.12 Å", "structure": {"cell_A": [[5.579, 0.0, 0.0], [0.0, 19.326, 0.0], [0.0, 0.0, 53.76]], "symbols": "Na O O O Bi Bi O O O Na Na O O O Bi Bi O O O Na Na O O O Bi Bi O O O Na Na O O O Bi Bi O O O Na Na O O O Bi Bi O O O Na Na O O O Bi Bi O O O Na Na O O O Bi Bi O O O Na Na O O O Bi Bi O O O Na Na O O O Bi Bi O O O Na Na O O O Bi Bi O O O Na Na O O O Bi Bi O O O Na Na O O O Bi Bi O O O Na Na O O O Bi Bi O O O Na Na O O O Bi Bi O O O Na Na O O O Bi Bi O O O Na Na O O O Bi Bi O O O Na Al P Al P Al P Al P Al P Al P Al P Al P Al P Al P Al P Al P Al P Al P Al P Al P Al P Al P Al P Al P Al P Al P Al P Al P Al P Al P Al P Al P Al P Al P Al P Al P Al P Al P Al P Al P Al P Al P Al P Al P Al P Al P Al P Al P Al P Al P Al P Al P Al P Al P", "substrate_atoms": 160, "positions_from_the_learned_potential_A": [[2.79, 4.83, 7.1], [3.81, 2.98, 7.83], [1.09, 1.81, 7.83], [3.47, 0.04, 7.83], [0.0, 3.22, 8.92], [2.79, 1.61, 9.09], [4.57, 1.85, 10.2], [1.69, 3.04, 10.2], [4.9, 4.78, 10.2], [5.58, 19.32, 11.22], [5.58, 3.22, 12.09], [0.97, 1.36, 13.08], [3.92, 0.16, 13.08], [3.48, 3.31, 13.08], [2.79, 1.61, 14.09], [0.0, 0.0, 14.44], [1.82, 0.25, 15.45], [4.45, 1.45, 15.45], [2.1, 3.13, 15.45], [0.0, 3.22, 16.44], [2.79, 1.61, 17.3], [0.97, 4.58, 18.29], [3.92, 3.38, 18.29], [0.69, 1.7, 18.29], [0.0, 0.0, 19.3], [0.0, 3.22, 19.65], [1.82, 3.47, 20.66], [4.45, 4.67, 20.66], [4.89, 1.52, 20.66], [2.78, 1.61, 21.64], [2.79, 4.82, 22.51], [3.78, 2.97, 23.55], [1.09, 1.78, 23.55], [3.48, 0.05, 23.57], [5.57, 3.21, 24.65], [2.78, 1.6, 24.84], [4.53, 1.87, 25.94], [1.67, 3.0, 25.93], [4.91, 4.8, 25.9], [5.55, 0.0, 26.56], [5.58, 9.66, 7.1], [1.02, 7.81, 7.83], [3.88, 6.64, 7.83], [0.68, 4.87, 7.83], [2.79, 8.05, 8.92], [0.0, 6.44, 9.09], [1.78, 6.68, 10.2], [4.48, 7.87, 10.2], [2.11, 9.61, 10.2], [2.79, 4.83, 11.22], [2.79, 8.05, 12.09], [3.76, 6.19, 13.08], [1.13, 5.0, 13.08], [0.69, 8.14, 13.08], [5.58, 6.44, 14.09], [2.79, 4.83, 14.44], [4.61, 5.08, 15.45], [1.66, 6.28, 15.45], [4.89, 7.96, 15.45], [2.79, 8.05, 16.44], [5.58, 6.44, 17.3], [3.76, 9.41, 18.29], [1.13, 8.22, 18.29], [3.48, 6.53, 18.29], [2.79, 4.83, 19.3], [2.79, 8.05, 19.65], [4.61, 8.31, 20.66], [1.66, 9.5, 20.66], [2.1, 6.35, 20.66], [5.57, 6.44, 21.62], [0.0, 9.67, 22.51], [1.0, 7.81, 23.52], [3.88, 6.61, 23.51], [0.68, 4.86, 23.52], [2.79, 8.05, 24.62], [5.58, 6.43, 24.78], [1.74, 6.7, 25.89], [4.48, 7.82, 25.88], [2.15, 9.62, 25.91], [2.76, 4.84, 26.58], [2.79, 14.49, 7.1], [3.81, 12.64, 7.83], [1.09, 11.47, 7.83], [3.47, 9.7, 7.83], [0.0, 12.88, 8.92], [2.79, 11.27, 9.09], [4.57, 11.51, 10.2], [1.69, 12.7, 10.2], [4.9, 14.44, 10.2], [5.58, 9.66, 11.22], [5.58, 12.88, 12.09], [0.97, 11.02, 13.08], [3.92, 9.83, 13.08], [3.48, 12.97, 13.08], [2.79, 11.27, 14.09], [0.0, 9.66, 14.44], [1.82, 9.92, 15.45], [4.45, 11.11, 15.45], [2.1, 12.79, 15.45], [0.0, 12.88, 16.44], [2.79, 11.27, 17.3], [0.97, 14.24, 18.29], [3.92, 13.05, 18.29], [0.69, 11.36, 18.29], [0.0, 9.66, 19.3], [0.0, 12.88, 19.65], [1.82, 13.14, 20.66], [4.45, 14.33, 20.66], [4.89, 11.18, 20.66], [2.79, 11.27, 21.64], [2.79, 14.48, 22.53], [3.81, 12.64, 23.54], [1.12, 11.45, 23.54], [3.48, 9.72, 23.53], [0.02, 12.88, 24.64], [2.81, 11.27, 24.82], [4.59, 11.49, 25.89], [1.71, 12.68, 25.91], [4.93, 14.43, 25.94], [0.02, 9.61, 26.49], [5.58, 19.32, 7.1], [1.02, 17.48, 7.83], [3.88, 16.3, 7.83], [0.68, 14.53, 7.83], [2.79, 17.72, 8.92], [0.0, 16.1, 9.09], [1.78, 16.34, 10.2], [4.48, 17.53, 10.2], [2.11, 19.27, 10.2], [2.79, 14.49, 11.22], [2.79, 17.72, 12.09], [3.76, 15.85, 13.08], [1.13, 14.66, 13.08], [0.69, 17.81, 13.08], [5.58, 16.11, 14.09], [2.79, 14.49, 14.44], [4.61, 14.75, 15.45], [1.66, 15.94, 15.45], [4.89, 17.63, 15.45], [2.79, 17.72, 16.44], [5.58, 16.11, 17.3], [3.76, 19.07, 18.29], [1.13, 17.88, 18.29], [3.48, 16.19, 18.29], [2.79, 14.49, 19.3], [2.79, 17.72, 19.65], [4.61, 17.97, 20.66], [1.66, 19.16, 20.66], [2.1, 16.02, 20.66], [0.0, 16.1, 21.65], [5.57, 19.32, 22.52], [0.99, 17.47, 23.56], [3.87, 16.27, 23.57], [0.68, 14.56, 23.55], [2.77, 17.71, 24.66], [5.56, 16.1, 24.84], [1.74, 16.36, 25.94], [4.47, 17.49, 25.94], [2.09, 19.28, 25.9], [2.78, 14.5, 26.63], [2.07, 0.24, 46.06], [0.95, 17.63, 46.66], [5.26, 17.63, 44.67], [3.88, 0.23, 44.58], [2.46, 0.24, 42.66], [1.06, 17.63, 42.69], [5.26, 17.63, 40.76], [3.87, 0.24, 40.76], [2.47, 0.24, 38.84], [1.09, 17.63, 38.84], [5.26, 17.63, 36.92], [3.87, 0.24, 36.93], [2.47, 0.24, 35.01], [1.09, 17.63, 35.01], [5.26, 17.63, 33.1], [3.85, 0.24, 33.07], [2.48, 0.23, 31.09], [1.09, 17.62, 31.17], [4.86, 17.61, 29.68], [3.75, 0.23, 29.09], [2.07, 4.1, 46.06], [0.95, 2.17, 46.66], [5.26, 2.17, 44.67], [3.88, 4.1, 44.58], [2.46, 4.1, 42.66], [1.06, 2.17, 42.69], [5.26, 2.17, 40.76], [3.87, 4.1, 40.76], [2.47, 4.1, 38.84], [1.09, 2.17, 38.84], [5.26, 2.17, 36.92], [3.87, 4.1, 36.93], [2.47, 4.1, 35.01], [1.09, 2.17, 35.01], [5.25, 2.17, 33.1], [3.86, 4.1, 33.08], [2.46, 4.11, 31.13], [1.09, 2.17, 31.16], [4.88, 2.17, 29.65], [3.77, 4.12, 29.17], [2.07, 7.97, 46.06], [0.95, 6.03, 46.66], [5.26, 6.03, 44.67], [3.88, 7.97, 44.58], [2.46, 7.97, 42.66], [1.06, 6.04, 42.69], [5.26, 6.03, 40.76], [3.87, 7.97, 40.76], [2.47, 7.97, 38.84], [1.09, 6.03, 38.84], [5.26, 6.03, 36.92], [3.87, 7.97, 36.93], [2.47, 7.97, 35.01], [1.09, 6.03, 35.01], [5.25, 6.04, 33.11], [3.85, 7.97, 33.08], [2.48, 7.97, 31.1], [1.08, 6.05, 31.18], [4.87, 6.09, 29.68], [3.71, 8.0, 29.08], [2.07, 11.83, 46.06], [0.95, 9.9, 46.66], [5.26, 9.9, 44.67], [3.88, 11.83, 44.58], [2.46, 11.83, 42.66], [1.06, 9.9, 42.69], [5.26, 9.9, 40.76], [3.87, 11.83, 40.76], [2.47, 11.83, 38.84], [1.09, 9.9, 38.84], [5.26, 9.9, 36.92], [3.87, 11.83, 36.93], [2.47, 11.83, 35.01], [1.09, 9.9, 35.01], [5.25, 9.9, 33.12], [3.85, 11.83, 33.08], [2.48, 11.83, 31.1], [1.08, 9.9, 31.19], [4.8, 9.91, 29.78], [3.72, 11.82, 29.09], [2.07, 15.7, 46.06], [0.95, 13.76, 46.66], [5.26, 13.76, 44.67], [3.88, 15.7, 44.58], [2.46, 15.7, 42.66], [1.06, 13.77, 42.69], [5.26, 13.76, 40.76], [3.87, 15.7, 40.76], [2.47, 15.7, 38.84], [1.09, 13.76, 38.84], [5.26, 13.76, 36.92], [3.87, 15.7, 36.93], [2.47, 15.7, 35.01], [1.09, 13.76, 35.01], [5.25, 13.76, 33.11], [3.86, 15.7, 33.08], [2.47, 15.68, 31.13], [1.08, 13.75, 31.19], [4.88, 13.72, 29.68], [3.75, 15.66, 29.16]], "relaxed_positions_A": [[2.79, 4.83, 7.1], [3.81, 2.98, 7.83], [1.09, 1.81, 7.83], [3.47, 0.04, 7.83], [0.0, 3.22, 8.92], [2.79, 1.61, 9.09], [4.57, 1.85, 10.2], [1.69, 3.04, 10.2], [4.9, 4.78, 10.2], [5.58, 19.32, 11.22], [5.58, 3.22, 12.09], [0.97, 1.36, 13.08], [3.92, 0.16, 13.08], [3.48, 3.31, 13.08], [2.79, 1.61, 14.09], [0.0, 0.0, 14.44], [1.82, 0.25, 15.45], [4.45, 1.45, 15.45], [2.1, 3.13, 15.45], [0.0, 3.22, 16.44], [2.79, 1.61, 17.3], [0.97, 4.58, 18.29], [3.92, 3.38, 18.29], [0.69, 1.7, 18.29], [0.0, 0.0, 19.3], [0.0, 3.22, 19.65], [1.82, 3.47, 20.66], [4.45, 4.67, 20.66], [4.89, 1.52, 20.66], [2.79, 1.61, 21.66], [2.79, 4.82, 22.52], [3.78, 2.97, 23.56], [1.08, 1.78, 23.56], [3.49, 0.04, 23.58], [5.56, 3.22, 24.65], [2.77, 1.6, 24.84], [4.53, 1.88, 25.94], [1.66, 3.0, 25.93], [4.91, 4.8, 25.9], [5.55, 0.01, 26.55], [5.58, 9.66, 7.1], [1.02, 7.81, 7.83], [3.88, 6.64, 7.83], [0.68, 4.87, 7.83], [2.79, 8.05, 8.92], [0.0, 6.44, 9.09], [1.78, 6.68, 10.2], [4.48, 7.87, 10.2], [2.11, 9.61, 10.2], [2.79, 4.83, 11.22], [2.79, 8.05, 12.09], [3.76, 6.19, 13.08], [1.13, 5.0, 13.08], [0.69, 8.14, 13.08], [5.58, 6.44, 14.09], [2.79, 4.83, 14.44], [4.61, 5.08, 15.45], [1.66, 6.28, 15.45], [4.89, 7.96, 15.45], [2.79, 8.05, 16.44], [5.58, 6.44, 17.3], [3.76, 9.41, 18.29], [1.13, 8.22, 18.29], [3.48, 6.53, 18.29], [2.79, 4.83, 19.3], [2.79, 8.05, 19.65], [4.61, 8.31, 20.66], [1.66, 9.5, 20.66], [2.1, 6.35, 20.66], [5.58, 6.44, 21.63], [0.0, 9.67, 22.52], [1.01, 7.82, 23.51], [3.88, 6.61, 23.51], [0.68, 4.86, 23.52], [2.79, 8.05, 24.62], [5.58, 6.43, 24.78], [1.75, 6.69, 25.89], [4.48, 7.83, 25.87], [2.14, 9.62, 25.9], [2.76, 4.83, 26.59], [2.79, 14.49, 7.1], [3.81, 12.64, 7.83], [1.09, 11.47, 7.83], [3.47, 9.7, 7.83], [0.0, 12.88, 8.92], [2.79, 11.27, 9.09], [4.57, 11.51, 10.2], [1.69, 12.7, 10.2], [4.9, 14.44, 10.2], [5.58, 9.66, 11.22], [5.58, 12.88, 12.09], [0.97, 11.02, 13.08], [3.92, 9.83, 13.08], [3.48, 12.97, 13.08], [2.79, 11.27, 14.09], [0.0, 9.66, 14.44], [1.82, 9.92, 15.45], [4.45, 11.11, 15.45], [2.1, 12.79, 15.45], [0.0, 12.88, 16.44], [2.79, 11.27, 17.3], [0.97, 14.24, 18.29], [3.92, 13.05, 18.29], [0.69, 11.36, 18.29], [0.0, 9.66, 19.3], [0.0, 12.88, 19.65], [1.82, 13.14, 20.66], [4.45, 14.33, 20.66], [4.89, 11.18, 20.66], [2.79, 11.27, 21.65], [2.79, 14.49, 22.53], [3.8, 12.65, 23.54], [1.11, 11.45, 23.53], [3.49, 9.71, 23.53], [0.01, 12.88, 24.64], [2.8, 11.27, 24.82], [4.58, 11.49, 25.88], [1.71, 12.68, 25.91], [4.92, 14.43, 25.94], [0.02, 9.62, 26.51], [5.58, 19.32, 7.1], [1.02, 17.48, 7.83], [3.88, 16.3, 7.83], [0.68, 14.53, 7.83], [2.79, 17.72, 8.92], [0.0, 16.1, 9.09], [1.78, 16.34, 10.2], [4.48, 17.53, 10.2], [2.11, 19.27, 10.2], [2.79, 14.49, 11.22], [2.79, 17.72, 12.09], [3.76, 15.85, 13.08], [1.13, 14.66, 13.08], [0.69, 17.81, 13.08], [5.58, 16.11, 14.09], [2.79, 14.49, 14.44], [4.61, 14.75, 15.45], [1.66, 15.94, 15.45], [4.89, 17.63, 15.45], [2.79, 17.72, 16.44], [5.58, 16.11, 17.3], [3.76, 19.07, 18.29], [1.13, 17.88, 18.29], [3.48, 16.19, 18.29], [2.79, 14.49, 19.3], [2.79, 17.72, 19.65], [4.61, 17.97, 20.66], [1.66, 19.16, 20.66], [2.1, 16.02, 20.66], [0.0, 16.1, 21.66], [5.57, 19.32, 22.53], [0.99, 17.47, 23.57], [3.87, 16.28, 23.57], [0.68, 14.55, 23.55], [2.77, 17.7, 24.67], [5.57, 16.09, 24.85], [1.74, 16.35, 25.94], [4.47, 17.49, 25.95], [2.09, 19.28, 25.92], [2.78, 14.49, 26.65], [2.06, 0.24, 46.07], [0.94, 17.63, 46.68], [5.25, 17.63, 44.68], [3.87, 0.24, 44.6], [2.45, 0.24, 42.67], [1.05, 17.63, 42.71], [5.25, 17.63, 40.78], [3.87, 0.24, 40.78], [2.46, 0.24, 38.86], [1.08, 17.63, 38.86], [5.25, 17.63, 36.94], [3.87, 0.24, 36.94], [2.46, 0.24, 35.02], [1.08, 17.63, 35.02], [5.25, 17.63, 33.11], [3.84, 0.24, 33.08], [2.49, 0.23, 31.09], [1.09, 17.63, 31.17], [4.87, 17.62, 29.67], [3.75, 0.23, 29.08], [2.06, 4.1, 46.07], [0.94, 2.17, 46.68], [5.25, 2.17, 44.68], [3.87, 4.1, 44.6], [2.45, 4.11, 42.67], [1.05, 2.17, 42.71], [5.25, 2.17, 40.78], [3.87, 4.1, 40.78], [2.46, 4.1, 38.86], [1.08, 2.17, 38.86], [5.25, 2.17, 36.94], [3.87, 4.1, 36.94], [2.46, 4.1, 35.02], [1.08, 2.17, 35.02], [5.25, 2.17, 33.11], [3.85, 4.1, 33.09], [2.47, 4.11, 31.13], [1.09, 2.17, 31.17], [4.89, 2.17, 29.64], [3.77, 4.13, 29.17], [2.06, 7.97, 46.07], [0.94, 6.03, 46.68], [5.25, 6.04, 44.68], [3.87, 7.97, 44.6], [2.45, 7.97, 42.67], [1.05, 6.04, 42.71], [5.25, 6.04, 40.78], [3.87, 7.97, 40.78], [2.46, 7.97, 38.86], [1.08, 6.04, 38.86], [5.25, 6.04, 36.94], [3.87, 7.97, 36.94], [2.46, 7.97, 35.02], [1.08, 6.04, 35.02], [5.25, 6.04, 33.12], [3.84, 7.97, 33.09], [2.48, 7.98, 31.11], [1.09, 6.05, 31.19], [4.89, 6.08, 29.68], [3.73, 8.0, 29.09], [2.06, 11.83, 46.07], [0.94, 9.9, 46.68], [5.25, 9.9, 44.68], [3.87, 11.83, 44.6], [2.45, 11.84, 42.67], [1.05, 9.9, 42.71], [5.25, 9.9, 40.78], [3.87, 11.83, 40.78], [2.46, 11.83, 38.86], [1.08, 9.9, 38.86], [5.25, 9.9, 36.94], [3.87, 11.83, 36.94], [2.46, 11.83, 35.02], [1.08, 9.9, 35.02], [5.25, 9.9, 33.13], [3.84, 11.83, 33.09], [2.48, 11.84, 31.11], [1.09, 9.91, 31.2], [4.82, 9.91, 29.79], [3.72, 11.82, 29.1], [2.06, 15.7, 46.07], [0.94, 13.77, 46.68], [5.25, 13.77, 44.68], [3.87, 15.7, 44.6], [2.45, 15.7, 42.67], [1.05, 13.77, 42.71], [5.25, 13.77, 40.78], [3.87, 15.7, 40.78], [2.46, 15.7, 38.86], [1.08, 13.77, 38.86], [5.25, 13.77, 36.94], [3.87, 15.7, 36.94], [2.46, 15.7, 35.02], [1.08, 13.77, 35.02], [5.24, 13.76, 33.12], [3.85, 15.7, 33.09], [2.47, 15.69, 31.13], [1.08, 13.76, 31.19], [4.89, 13.73, 29.67], [3.75, 15.67, 29.15]], "largest_force_eV_per_A": 0.021}, "run_times": ["structure search with the learned potential PET-MAD and D3 (260 atoms): 506 s on 16 vCPUs (AMD EPYC).", "r²SCAN+rVV10 potentials and edges of a bulk crystal in our DFT code, 2 runs (2 to 10 atoms): 9 to 12 s each on 16 vCPUs (AMD EPYC).", "HSE06 band edges of a bulk crystal in our DFT code, 2 runs (2 to 10 atoms): 4 to 9 s each on 16 vCPUs (AMD EPYC).", "r²SCAN+rVV10 relaxation of a slab in our DFT code, 3 runs (100 to 260 atoms): 33 to 664 s each on 16 vCPUs (AMD EPYC).", "r²SCAN+rVV10 single point of a slab in our DFT code, 3 runs (100 to 260 atoms): 70 to 330 s each on 16 vCPUs (AMD EPYC, Intel Xeon)."]}